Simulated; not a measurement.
{"series": "Pairs of a vacancy of P with a defect on a site of Ga in zinc-blende GaP, at the charge -2", "what_changes": "the partner", "about": "These values are gathered from the members' own records, and the series may have further members that aren't given here. A pair of members is compared in the methods that have both. The methods disagree on it if two put it in opposite orders, each by more than any stated margin, and it's otherwise too close to tell if one is within that margin. Signs are counted likewise. A percentage is null where the mean size is within the margin. Agreement between methods doesn't show that they're right.", "quantities": [{"quantity": "the relaxation volume with the Fermi level tied to the valence band's edge, in Å³", "methods_and_checks": ["Plane-wave PAW DFT, from supercells' stresses, with each method on its own lattice. Against measurements, and as a share of their mean size, HSE06 missed the volumes of 12 dopants in Si, Ge, GaAs and diamond by 20% on average, the pressure shifts of 16 levels in Si, Ge, GaAs and InP by 19%, and the traceless dipoles of 6 defects in Si and diamond by 26%, with every clear sign right. Most of those levels' shifts are largely the band's own. No other host was checked, and so no oxide or nitride."], "members": [{"member": "Cd on a site of Ga", "HSE06": -13.5, "DD-r²SCAN": -13.4, "r²SCAN": -13.9}, {"member": "Mg on a site of Ga", "HSE06": -14.7, "DD-r²SCAN": -14.3, "r²SCAN": -14.7}, {"member": "a vacancy of Ga", "HSE06": -21.4, "DD-r²SCAN": -20.9, "r²SCAN": -21.7}], "agreement": {"margin": 0.7, "all methods": {"on_each_member's_sign": {"agree": 3, "disagree": 0}, "on_each_pair's_order": {"agree": 3, "disagree": 0}}, "DD-r²SCAN against HSE06": {"on_each_member's_sign": {"agree": 3, "disagree": 0}, "on_each_pair's_order": {"agree": 3, "disagree": 0}, "mean_difference": 0.333, "mean_absolute_difference_as_percent_of_the_mean_size": 2.0, "mean_absolute_difference_in_changes_between_members_as_percent_of_their_mean_size": 5.1}, "r²SCAN against HSE06": {"on_each_member's_sign": {"agree": 3, "disagree": 0}, "on_each_pair's_order": {"agree": 3, "disagree": 0}, "mean_difference": -0.233, "mean_absolute_difference_as_percent_of_the_mean_size": 1.4, "mean_absolute_difference_in_changes_between_members_as_percent_of_their_mean_size": 5.1}}}]}